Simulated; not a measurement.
{"formula": "EuYPb6", "space_group": "P4/mmm", "property": "Bader charges", "method": {"name": "r²SCAN, with Bader's analysis of the density", "program": "our DFT code", "known_error": "In our tests on over 100 crystals, our DFT code's and VASP's mean charges of an element differed by 0.01 e in the median, and by about 0.3 e at most, in perchlorates, where our DFT code's match a calculation with all the electrons."}, "notes": ["Sites are numbered by element in the order of the structure's list, and are given only where an element's atoms differ by 0.05 e or more.", "A Bader charge is not an oxidation state: in a salt it's usually smaller, and in an alloy it also counts how the atoms share the space.", "Our own script averages the atoms' charges, and gives any maximum of the density on a bond between two like atoms of a non-metal or metalloid to those atoms.", "Electrons between the atoms, as in an electride, count as an atom's unless the density has a maximum there.", "The values leave out spin–orbit coupling.", "The remaining notes are on the crystal's structure and ground state.", "r²SCAN puts Eu's filled 4f levels too high, which narrows the gap of a compound of divalent Eu or closes it, and its volume can be 5% too small.", "r²SCAN can choose the wrong magnetic order in a metal."], "caution": "The crystal's structure or ground state is in some doubt; see the notes after the results.", "values": {"mean_charges_e": {"Eu": 1.22, "Y": 1.54, "Pb": -0.46}, "charges_of_unlike_sites_e": {"Pb1": -0.43, "Pb2": -0.49, "Pb3": -0.46}, "mean_basin_volumes_Å3": {"Eu": 21.7, "Y": 18.9, "Pb": 32.3}}, "structure": {"cell": {"a": 4.884, "c": 9.826}, "sites": [["Eu", "1a", 0, 0, 0], ["Y", "1b", 0, 0, 0.5], ["Pb", "1c", 0.5, 0.5, 0], ["Pb", "1d", 0.5, 0.5, 0.5], ["Pb", "4i", 0, 0.5, 0.2541]], "relaxed_in": "r²SCAN", "starting_structure": "a guess, made by putting other elements into another crystal's structure, and relaxing or resizing it with learned potentials"}, "ground_state": {"method": "r²SCAN", "program": "our DFT code", "energy_above_hull_meV_per_atom": 4, "magnetic_order": "antiferromagnetic"}, "notes_on_the_results": {"notes": ["The remaining notes are on the crystal's structure and ground state.", "Spin–orbit coupling takes the ground state's density of states at the Fermi level from 0.65 to 0.95 per eV per atom. So large a change may come from a sharp peak, and is then unreliable."]}, "run_times": {"this_property": ["Our DFT code, r²SCAN single point with Bader charges (16 atoms, 192 k-points, spin-polarised): 52 s on 16 vCPUs (Intel Xeon)."]}}